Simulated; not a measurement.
{"series": "Adsorption of the compounds MH4 on bare wurtzite ZnO(10-10)", "what_changes": "the central atom M", "about": "These values are gathered from the members' own records, and the series may have further members that aren't given here. A pair of members is compared in the methods that have both. The methods disagree on it if two put it in opposite orders, each by more than any stated margin, and it's otherwise too close to tell if one is within that margin. Signs are counted likewise. A percentage is null where the mean size is within the margin. Agreement between methods doesn't show that they're right.", "quantities": [{"quantity": "adsorption energy, in eV", "methods_and_checks": ["Plane-wave PAW DFT, with one adsorbate in a periodic slab's cell. A learned potential proposed the poses, r²SCAN+rVV10 relaxed the best, and the other functionals took its lowest structure, which they relaxed again on metals and left as it was elsewhere, so another form may be lower in them. Each value is for the lowest structure found in which the adsorbate stays whole, counted from the clean slab and the free adsorbate, and is negative for binding. A member that reacted in every start, or in effect in its lowest structure, is missing. Reactions weren't searched for and no barrier was calculated, so a member with no remark on a lower product may be only metastable too. Members can also differ in their cell, as each one's coverage shows, and unlike surfaces in their slab's thickness and in how fully they're ended."], "members": [{"member": "CH4", "note": "0.7 per nm²; no bond to the surface", "r²SCAN+rVV10": -0.32, "rev-vdW-DF2": -0.22, "RPBE-D3": -0.3, "HSE06-D3": -0.3, "ωB97M-V": -0.3}, {"member": "SiH4", "note": "0.7 per nm²; H partly bonded to the surface's Zn at 1.88 Å; the search also met a lower product of a reaction, at -1.67 eV in r²SCAN+rVV10; its class is unchecked against measurements", "r²SCAN+rVV10": -0.53, "rev-vdW-DF2": -0.44, "RPBE-D3": -0.53, "HSE06-D3": -0.56, "ωB97M-V": -0.5}, {"member": "GeH4", "note": "0.7 per nm²; H partly bonded to the surface's Zn at 2.04 Å; the search also met a lower product of a reaction, at -0.98 eV in r²SCAN+rVV10; its class is unchecked against measurements", "r²SCAN+rVV10": -0.54, "rev-vdW-DF2": -0.43, "RPBE-D3": -0.53, "HSE06-D3": -0.54, "ωB97M-V": -0.47}], "agreement": {"margin": 0.05, "all methods": {"on_each_member's_sign": {"agree": 3, "disagree": 0}, "on_each_pair's_order": {"agree": 2, "disagree": 0, "too_close_to_tell": 1}}, "rev-vdW-DF2 against r²SCAN+rVV10": {"on_each_member's_sign": {"agree": 3, "disagree": 0}, "on_each_pair's_order": {"agree": 2, "disagree": 0, "too_close_to_tell": 1}, "mean_difference": 0.1, "mean_absolute_difference_as_percent_of_the_mean_size": 21.6, "mean_absolute_difference_in_changes_between_members_as_percent_of_their_mean_size": 9.1}, "RPBE-D3 against r²SCAN+rVV10": {"on_each_member's_sign": {"agree": 3, "disagree": 0}, "on_each_pair's_order": {"agree": 2, "disagree": 0, "too_close_to_tell": 1}, "mean_difference": 0.01, "mean_absolute_difference_as_percent_of_the_mean_size": 2.2, "mean_absolute_difference_in_changes_between_members_as_percent_of_their_mean_size": 9.1}, "HSE06-D3 against r²SCAN+rVV10": {"on_each_member's_sign": {"agree": 3, "disagree": 0}, "on_each_pair's_order": {"agree": 2, "disagree": 0, "too_close_to_tell": 1}, "mean_difference": -0.00333, "mean_absolute_difference_as_percent_of_the_mean_size": 3.6, "mean_absolute_difference_in_changes_between_members_as_percent_of_their_mean_size": 22.7}, "ωB97M-V against r²SCAN+rVV10": {"on_each_member's_sign": {"agree": 3, "disagree": 0}, "on_each_pair's_order": {"agree": 2, "disagree": 0, "too_close_to_tell": 1}, "mean_difference": 0.04, "mean_absolute_difference_as_percent_of_the_mean_size": 8.6, "mean_absolute_difference_in_changes_between_members_as_percent_of_their_mean_size": 22.7}}}]}